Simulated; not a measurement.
{"material": "P4/mmm TiAl(001) on P2₁2₁2₁ BaGeO₃(001)", "family": "metals on semiconductors and insulators", "design": {"substrate": "BaGeO3", "film": "TiAl", "fit": 1}, "method": "One abrupt interface between two stoichiometric slabs in vacuum, at 0 K, with the film strained to the substrate. Indices are on the axes of each space group's standard setting. Each crystal was relaxed beforehand in r²SCAN+rVV10 in VASP. The learned potential PET-MAD ranked its faces and endings, and with D3 chose the arrangement, and but for magnetic metals and some other magnets set the film's thinning and inner displacements and each slab's far face, which DFT holds as they are. r²SCAN+rVV10 in our DFT code (PAW, 480 eV, dipole correction) relaxed up to 6 Å on each side of the interface, and the same atoms of each slab alone, for up to three pairs of endings. The values are those of the pair with the highest work of separation less the cost of its two cuts, which is the potential's less what the bare slabs gain in DFT. Band edges are those of the unstrained bulk crystals in HSE06, plus any spin–orbit shift from r²SCAN in VASP, lined up by the atoms' potentials in each slab's middle, and followed to the interface along any field there.", "check_against_measurements": {"summary": "The barriers were compared with published measurements on 249 pairs, whatever face was measured and with a pair's two barriers related by its measured gap, and were 0.45 eV off for electrons and 0.53 for holes (root mean square), with the largest misses on wide gaps. Their differences between two substrates under one metal beat predicting none, though for electrons only narrowly without the gaps of over 5 eV, but those between two metals on one substrate didn't: they were 0.44 eV off against 0.38, though 70% of those measured at 0.2 eV or more had the right sign. The works were compared with those of 62 pairs, mostly from liquid drops on ceramics or glass and then raised by 28% (the median by which the solid metals' calculated surface energies exceed their liquids' measured surface tensions), and were 0.76 J/m² too high on average, most of all on nitrides, SiC and diamond, and their differences were worse than predicting none (1.04 against 0.54 J/m²). The dipole is unchecked. Where two metals' barriers were calculated to differ by 0.65 eV or more, the measured difference was typically a third of that, so a ranking of metals is the calculation's, and may not hold in real contacts. The 25 electron barriers that were calculated at 0.6 eV or less, with 1.5 eV or more for holes, were 0.5 eV too low on average. About a fifth of the library was added after this comparison: most of its magnets, ordered alloys and semimetals, every crystal of over 24 atoms, and those with Pr, Nd or a noble gas. Eleven electron barriers with those metals, seven of them Cr's, were then 0.77 eV off, or 0.43 without Cr on BN, which was 2.2 eV too low. Three more were stopped unfinished.", "properties": {"electron barrier": {"bar": "missed, with an error in a change of substrate of 0.63 eV, against a bar of 0.40 and 1.31 for predicting no change", "least_change_taken_as_resolved": "0.65 eV"}, "hole barrier": {"bar": "missed, with an error in a change of substrate of 0.80 eV, against a bar of 0.40 and 1.71 for predicting no change", "least_change_taken_as_resolved": "0.8 eV"}}, "failed": {"a barrier's change between two metals on one substrate": "an error of 0.44 eV, against a bar of 0.40 and 0.38 for predicting no change", "work of separation": "an error in a change of 1.04 J/m², against a bar of 0.45 and 0.54 for predicting no change"}}, "known_limit": "Against measurements of liquid metals on crystals with a gap, this method's works of separation did worse than predicting no change. They are those of ideal, clean faces, and can be many times the measured ones, above all on diamond, SiC and nitrides.", "warnings": ["Nothing tests how far the two crystals would react in time, or whether this interface could be grown. Other faces, endings or oxygen contents can give very different values."], "caution": "Some of these results are doubtful; see the notes after them.", "substrate": {"formula": "BaGeO3", "space_group": "P2_12_12_1", "lattice_lengths_A": [4.594, 5.7, 12.793], "face": "(001)", "cells_in_the_ending": 1, "outer_planes_before_relaxing": "O, Ba at 0.5 Å, GeO at 1.2 Å, O at 1.6 Å", "on_the_relaxed_bare_face": "each element's outermost atom lies at a depth of 0.0 Å for O, 0.4 Å for Ba and 1.1 Å for Ge", "hse06_gap_eV": 5.51, "r2scan_rvv10_gap_without_spin_orbit_coupling_eV": 4.32, "spin_orbit_coupling_included": true, "bare_ionisation_energy_eV": 6.62, "bare_electron_affinity_eV": 1.11}, "film": {"formula": "TiAl", "space_group": "P4/mmm", "lattice_lengths_A": [2.806, 2.806, 4.061], "face": "(001)", "cells_in_the_ending": 1, "outer_planes_before_relaxing": "Ti, Al at 2.0 Å", "on_the_relaxed_bare_face": "each element's outermost atom lies at a depth of 0.0 Å for Ti and 1.9 Å for Al", "note": "The lattice lengths are the unstrained crystal's, and the bare levels the strained film's.", "bare_work_function_eV": 4.69}, "fit": "10 cells of TiAl(001) on 3 of BaGeO₃(001), with [100] along [010], in 78.6 Å² and 150 atoms; the film is strained by +1.6% and −1.8% in the plane and +0.1% along its normal", "values": {"electron_barrier_eV": 0.33, "hole_barrier_eV": 5.18, "work_of_separation_J_per_m2": 1.66, "shortest_distance_across_A": 2.0, "interface_dipole_eV": 3.25}, "standard_errors": {"electron_barrier_eV": 0.2, "hole_barrier_eV": 0.2, "interface_dipole_eV": 0.2}, "definitions": {"electron_barrier_eV": "The substrate's conduction edge less the Fermi level.", "hole_barrier_eV": "The Fermi level less the substrate's valence edge.", "work_of_separation_J_per_m2": "The energy to part the interface into two relaxed slabs, with the film still strained.", "shortest_distance_across_A": "The shortest distance between an atom of the substrate and one of the film.", "interface_dipole_eV": "How far joining raises the film's levels against the substrate's, from where a common vacuum level puts them.", "standard_errors": "Rough allowances for tied endings, a field in a slab, charge in r²SCAN's bands or a semimetal's gap on the k-mesh. They aren't statistical, and leave out the method's own error."}, "search": ["the learned potential PET-MAD, with D3's dispersion, relaxed 32 placings of 2 pairs of endings, and has a work of separation of 1.72 J/m² for this one", "BaGeO₃ ends, before relaxing and in one cell of its face, in O, Ba at 0.5 Å, GeO at 1.2 Å, O at 1.6 Å", "TiAl ends, before relaxing and in one cell of its face, in Ti, Al at 2.0 Å"], "other_endings": ["in the same DFT with TiAl ending in Al, Ti at 2.0 Å, which ranks 0.87 J/m² behind: electron barrier 0.44 eV, hole barrier 5.07 eV, dipole +2.61 eV and work of separation 0.82 J/m², with a bare work function of 4.16 eV for TiAl and Al–O nearest across (its joined cell's furthest atom, of O, moved 0.38 Å; less sure, for charge in r²SCAN's own bands)"], "bonding": "shortest distance across 2.00 Å (Ti–O, the film's atom first); contacts within 1.17 times their covalent radii and 0.7 Å of both atoms' shortest: Ti–O 10.2 per nm² at 2.00–2.25 Å, Ti–Ba 2.5 per nm² at 3.38–3.54 Å", "structure": {"cell_A": [[0.0, 5.7, 0.0], [-13.781, 0.0, 0.0], [0.0, 0.0, 43.2]], "symbols": "O Ba O Ge O O Ge O Ba O O Ba O Ge O O Ge O Ba O O Ba O Ge O O Ge O Ba O O Ba O Ge O O Ge O Ba O O Ba O Ge O O Ge O Ba O O Ba O Ge O O Ge O Ba O O Ba O Ge O O Ge O Ba O O Ba O Ge O O Ge O Ba O O Ba O Ge O O Ge O Ba O Al Ti Al Ti Al Ti Al Ti Al Ti Al Ti Al Ti Al Ti Al Ti Al Ti Al Ti Al Ti Al Ti Al Ti Al Ti Al Ti Al Ti Al Ti Al Ti Al Ti Al Ti Al Ti Al Ti Al Ti Al Ti Al Ti Al Ti Al Ti Al Ti Al Ti", "substrate_atoms": 90, "positions_from_the_learned_potential_A": [[-8.11, 5.24, 6.95], [-5.88, 1.01, 7.35], [-8.11, 2.3, 7.88], [-8.4, 3.98, 8.06], [-5.61, 4.01, 8.4], [-7.91, 4.43, 9.76], [-6.13, 4.56, 10.03], [-5.83, 0.57, 10.11], [-8.19, 1.8, 10.83], [-5.78, 3.5, 11.33], [-8.02, 0.64, 13.21], [-5.63, 4.67, 13.68], [-7.99, 3.45, 14.34], [-7.7, 1.75, 14.49], [-5.92, 1.65, 14.8], [-8.21, 1.2, 16.13], [-5.4, 1.1, 16.45], [-5.69, 5.1, 16.6], [-7.93, 3.88, 17.25], [-5.72, 2.21, 17.73], [-8.18, 4.91, 19.76], [-5.79, 0.75, 19.78], [-7.68, 2.16, 20.82], [-8.29, 3.75, 21.02], [-5.4, 4.47, 21.61], [-7.83, 4.38, 22.67], [-6.12, 4.35, 23.23], [-5.96, 0.14, 24.12], [-8.25, 1.45, 23.34], [-5.87, 2.92, 24.16], [-3.52, 5.24, 6.95], [-1.29, 1.01, 7.35], [-3.52, 2.3, 7.88], [-3.81, 3.98, 8.06], [-1.01, 4.01, 8.4], [-3.31, 4.43, 9.76], [-1.53, 4.56, 10.03], [-1.24, 0.57, 10.11], [-3.6, 1.8, 10.83], [-1.19, 3.5, 11.33], [-3.42, 0.64, 13.21], [-1.04, 4.67, 13.68], [-3.4, 3.45, 14.34], [-3.11, 1.75, 14.49], [-1.32, 1.65, 14.8], [-3.62, 1.2, 16.13], [-0.81, 1.1, 16.45], [-1.1, 5.1, 16.6], [-3.34, 3.88, 17.25], [-1.13, 2.21, 17.73], [-3.36, 4.89, 19.84], [-1.3, 0.92, 20.02], [-3.78, 2.15, 20.82], [-3.7, 3.85, 21.18], [-0.99, 3.46, 21.58], [-3.2, 4.05, 22.9], [-1.35, 4.28, 23.35], [-1.24, 0.26, 22.72], [-3.62, 1.24, 23.3], [-2.14, 1.81, 25.46], [-12.7, 5.24, 6.95], [-10.48, 1.01, 7.35], [-12.71, 2.3, 7.88], [-13.0, 3.98, 8.06], [-10.2, 4.01, 8.4], [-12.5, 4.43, 9.76], [-10.72, 4.56, 10.03], [-10.43, 0.57, 10.11], [-12.78, 1.8, 10.83], [-10.38, 3.5, 11.33], [-12.61, 0.64, 13.21], [-10.23, 4.67, 13.68], [-12.59, 3.45, 14.34], [-12.29, 1.75, 14.49], [-10.51, 1.65, 14.8], [-12.81, 1.2, 16.13], [-10.0, 1.1, 16.45], [-10.29, 5.1, 16.6], [-12.52, 3.88, 17.25], [-10.31, 2.21, 17.73], [-12.81, 4.95, 19.83], [-10.49, 0.85, 19.94], [-12.63, 2.1, 20.55], [-13.11, 3.71, 20.98], [-9.98, 3.38, 21.55], [-12.39, 4.07, 22.63], [-10.65, 4.28, 22.97], [-10.41, 0.27, 22.71], [-12.83, 1.35, 23.19], [-10.33, 3.36, 24.46], [-10.31, 1.87, 36.25], [-11.69, 0.44, 34.33], [-10.31, 1.87, 32.29], [-11.68, 0.47, 30.23], [-10.33, 1.98, 28.26], [-11.73, 0.49, 26.5], [-7.55, 1.87, 36.25], [-8.93, 0.44, 34.33], [-7.55, 1.87, 32.29], [-8.92, 0.45, 30.22], [-7.52, 1.9, 28.23], [-8.94, 0.49, 26.55], [-4.8, 1.87, 36.25], [-6.17, 0.44, 34.33], [-4.8, 1.87, 32.29], [-6.18, 0.42, 30.27], [-4.82, 1.84, 28.26], [-6.11, 0.26, 26.12], [-2.04, 1.87, 36.25], [-3.42, 0.44, 34.33], [-2.04, 1.87, 32.29], [-3.44, 0.42, 30.27], [-2.02, 1.92, 28.4], [-3.33, 0.47, 26.54], [-13.07, 1.87, 36.25], [-0.66, 0.44, 34.33], [-13.07, 1.87, 32.29], [-0.65, 0.45, 30.29], [-13.1, 1.97, 28.24], [-0.73, 0.53, 26.37], [-10.31, 4.72, 36.25], [-11.69, 3.29, 34.33], [-10.31, 4.72, 32.29], [-11.69, 3.32, 30.3], [-10.33, 4.7, 28.27], [-11.65, 3.36, 26.16], [-7.55, 4.72, 36.25], [-8.93, 3.29, 34.33], [-7.55, 4.72, 32.29], [-8.93, 3.3, 30.28], [-7.52, 4.65, 28.21], [-9.05, 3.39, 26.18], [-4.8, 4.72, 36.25], [-6.17, 3.29, 34.33], [-4.8, 4.72, 32.29], [-6.18, 3.27, 30.28], [-4.82, 4.65, 28.24], [-6.14, 3.09, 26.12], [-2.04, 4.72, 36.25], [-3.42, 3.29, 34.33], [-2.04, 4.72, 32.29], [-3.43, 3.29, 30.3], [-2.0, 4.67, 28.29], [-3.34, 3.24, 26.39], [-13.07, 4.72, 36.25], [-0.66, 3.29, 34.33], [-13.07, 4.72, 32.29], [-0.65, 3.31, 30.33], [-13.1, 4.69, 28.24], [-0.72, 3.34, 26.1]], "relaxed_positions_A": [[-8.11, 5.24, 6.95], [-5.88, 1.01, 7.35], [-8.11, 2.3, 7.88], [-8.4, 3.98, 8.06], [-5.61, 4.01, 8.4], [-7.91, 4.43, 9.76], [-6.13, 4.56, 10.03], [-5.83, 0.57, 10.11], [-8.19, 1.8, 10.83], [-5.78, 3.5, 11.33], [-8.02, 0.64, 13.21], [-5.63, 4.67, 13.68], [-7.99, 3.45, 14.34], [-7.7, 1.75, 14.49], [-5.92, 1.65, 14.8], [-8.21, 1.2, 16.13], [-5.4, 1.1, 16.45], [-5.69, 5.1, 16.6], [-7.93, 3.88, 17.25], [-5.72, 2.21, 17.73], [-8.18, 4.9, 19.68], [-5.78, 0.75, 19.88], [-7.72, 2.14, 20.69], [-8.3, 3.74, 20.96], [-5.4, 4.37, 21.56], [-7.83, 4.39, 22.58], [-6.13, 4.35, 23.18], [-5.94, 0.16, 24.02], [-8.28, 1.43, 23.33], [-5.9, 2.91, 24.12], [-3.52, 5.24, 6.95], [-1.29, 1.01, 7.35], [-3.52, 2.3, 7.88], [-3.81, 3.98, 8.06], [-1.01, 4.01, 8.4], [-3.31, 4.43, 9.76], [-1.53, 4.56, 10.03], [-1.24, 0.57, 10.11], [-3.6, 1.8, 10.83], [-1.19, 3.5, 11.33], [-3.42, 0.64, 13.21], [-1.04, 4.67, 13.68], [-3.4, 3.45, 14.34], [-3.11, 1.75, 14.49], [-1.32, 1.65, 14.8], [-3.62, 1.2, 16.13], [-0.81, 1.1, 16.45], [-1.1, 5.1, 16.6], [-3.34, 3.88, 17.25], [-1.13, 2.21, 17.73], [-3.39, 4.85, 19.78], [-1.3, 0.9, 20.1], [-3.74, 2.12, 20.8], [-3.68, 3.82, 21.15], [-1.01, 3.52, 21.44], [-3.17, 4.08, 22.84], [-1.34, 4.28, 23.37], [-1.19, 0.26, 22.72], [-3.56, 1.26, 23.37], [-2.12, 1.89, 25.48], [-12.7, 5.24, 6.95], [-10.48, 1.01, 7.35], [-12.71, 2.3, 7.88], [-13.0, 3.98, 8.06], [-10.2, 4.01, 8.4], [-12.5, 4.43, 9.76], [-10.72, 4.56, 10.03], [-10.43, 0.57, 10.11], [-12.78, 1.8, 10.83], [-10.38, 3.5, 11.33], [-12.61, 0.64, 13.21], [-10.23, 4.67, 13.68], [-12.59, 3.45, 14.34], [-12.29, 1.75, 14.49], [-10.51, 1.65, 14.8], [-12.81, 1.2, 16.13], [-10.0, 1.1, 16.45], [-10.29, 5.1, 16.6], [-12.52, 3.88, 17.25], [-10.31, 2.21, 17.73], [-12.79, 4.95, 19.72], [-10.49, 0.85, 19.97], [-12.65, 2.11, 20.42], [-13.12, 3.71, 20.89], [-9.99, 3.38, 21.47], [-12.39, 4.05, 22.52], [-10.66, 4.26, 22.9], [-10.4, 0.24, 22.59], [-12.76, 1.33, 23.18], [-10.34, 3.29, 24.35], [-10.32, 1.89, 36.3], [-11.7, 0.47, 34.38], [-10.32, 1.89, 32.34], [-11.7, 0.48, 30.28], [-10.33, 1.99, 28.27], [-11.74, 0.52, 26.47], [-7.56, 1.89, 36.3], [-8.94, 0.47, 34.38], [-7.56, 1.89, 32.34], [-8.93, 0.47, 30.27], [-7.52, 1.91, 28.23], [-8.95, 0.49, 26.51], [-4.81, 1.89, 36.3], [-6.18, 0.47, 34.38], [-4.8, 1.89, 32.34], [-6.19, 0.43, 30.33], [-4.83, 1.86, 28.26], [-6.12, 0.26, 26.07], [-2.05, 1.89, 36.3], [-3.43, 0.47, 34.38], [-2.05, 1.89, 32.34], [-3.45, 0.45, 30.34], [-2.02, 1.95, 28.42], [-3.35, 0.48, 26.52], [-13.07, 1.89, 36.3], [-0.67, 0.47, 34.38], [-13.07, 1.89, 32.34], [-0.67, 0.47, 30.33], [-13.11, 2.01, 28.25], [-0.75, 0.6, 26.33], [-10.32, 4.74, 36.3], [-11.7, 3.32, 34.38], [-10.32, 4.74, 32.34], [-11.7, 3.33, 30.35], [-10.34, 4.7, 28.28], [-11.63, 3.38, 26.11], [-7.56, 4.74, 36.3], [-8.94, 3.32, 34.38], [-7.56, 4.74, 32.34], [-8.94, 3.32, 30.33], [-7.52, 4.67, 28.22], [-9.02, 3.4, 26.17], [-4.81, 4.74, 36.3], [-6.18, 3.32, 34.38], [-4.8, 4.74, 32.34], [-6.18, 3.29, 30.32], [-4.84, 4.68, 28.26], [-6.14, 3.1, 26.09], [-2.05, 4.74, 36.3], [-3.43, 3.32, 34.38], [-2.05, 4.74, 32.34], [-3.43, 3.32, 30.34], [-2.0, 4.7, 28.32], [-3.33, 3.29, 26.41], [-13.07, 4.74, 36.3], [-0.67, 3.32, 34.38], [-13.07, 4.74, 32.34], [-0.65, 3.34, 30.39], [-13.1, 4.71, 28.26], [-0.7, 3.42, 26.02]], "largest_force_eV_per_A": 0.038}, "notes_on_the_results": {"warnings": ["The Fermi level has reached r²SCAN's own conduction band, whose carriers hold it back, so the barriers are less sure. The edges are read just behind the relaxed atoms.", "The joined cell has rearranged, moving an atom of O in BaGeO₃ by 2.3 Å, and another search could end elsewhere.", "The crystals have begun to react or mix, and the values include that. These atoms have lost at least half of their shortest bonds to their own crystal, and are bonded to the other: 1 O of BaGeO₃ (from Ge to Ti)."]}, "run_times": ["structure search with the learned potential PET-MAD and D3 (150 atoms): 423 s on 16 vCPUs (AMD EPYC).", "r²SCAN+rVV10 potentials and edges of a bulk crystal in our DFT code (20 atoms): 19 s on 16 vCPUs (AMD EPYC).", "HSE06 band edges of a bulk crystal in our DFT code (20 atoms): 12 s on 60 vCPUs (AMD EPYC).", "r²SCAN+rVV10 relaxation of a slab in our DFT code, 5 runs (60 to 150 atoms): 38 to 602 s each on 16 vCPUs (AMD EPYC, Intel Xeon).", "r²SCAN+rVV10 single point of a slab in our DFT code, 5 runs (60 to 150 atoms): 21 to 296 s each on 16 vCPUs (AMD EPYC, Intel Xeon)."]}